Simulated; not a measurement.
{"film": "amorphous In–Ga–Zn oxide (In:Ga:Zn = 1:4:1)", "defect": "one added F", "series": "Added F atoms in amorphous In–Ga–Zn oxide (In:Ga:Zn = 1:4:1), from site to site", "method": "Plane-wave PAW DFT in our DFT code, at the one k-point (¼, ¼, ¼) and at the film's own fixed lattice. r²SCAN found the structures, with the middle of a smooth cutoff at 330 eV in the searches and then at 540 eV. HSE06, DD-PBE0 and HISS are single points at those structures, at 510 eV. DD-PBE0 has 1/ε∞ = 0.294 of exact exchange, by the film's calculated ε∞, and HISS is a double range-separated hybrid. An even number of electrons was relaxed without spin, and then tested for a lower magnetic state in r²SCAN, but not in the hybrids. \"HSE06, relaxed\" is no single point, but has each structure converged again in HSE06. At each charge DFT relaxed starting structures about the site. Where a first round of those gave a form of the wanted sort, with an even number of electrons, a learned potential proposed more. The lowest form of that sort was taken, which needn't be the lowest in the cell. Where hops were searched, it then settled, step by step, into any lower minimum that it reaches with its charge kept, either over less than 0.2 eV or, if that minimum is no hop away, by a way no higher than its lowest hop. The film wasn't annealed about it. Only the ion F⁻ was searched, between the film's atoms or in the place of an O that it pushes out. The first starts lay within about 3.5 Å of the chosen O, and were followed wherever they relaxed to. A hop moves the defect by over 1.5 Å, or changes which anions are bonded to each other. It keeps its charge all the way, and in r²SCAN has a barrier back of at least 0.15 eV. Ways on which the charge leaves for a band weren't aimed at, and don't count. A move of under 2.5 Å counts only if the ion both loses a metal and gains one. Changing places with an O was hardly searched. A hop may only cross the void that it's in, and leaving that can take several times as much, so the lowest doesn't show how mobile it is. A hop's barrier is r²SCAN's highest saddle over the start, with no zero-point energy or correction for images. Where it has several, those within 0.1 eV of that one were tested too, and some lower ones, as where its prefactor is large. Its rate adds the waiting time over any of them that lengthens the wait by a quarter or more in some method. An untested one may still be the slowest. A rate is along that one way, and counts no time in any minimum but the start. A hop's end may fall further. A single hop may be undone, so these aren't the activation energies of diffusion. Climbing-image nudged elastic bands (NEBs) ran towards the likeliest neighbouring minima. A saddle was sought at each hump, and any that converged was relaxed down both sides, until saddles, or NEBs with no hump, joined the two ends, or a few rounds had run. The lowest hops found are given, with each sort of end in turn. Rates are from harmonic transition-state theory with quantum modes and no thermal expansion, times Skodje and Truhlar's tunnelling factor for a parabolic barrier. A prefactor is one saddle's rate divided by exp(−barrier/kT), so it includes the zero-point energy, which the barrier leaves out. Every method's rate has r²SCAN's prefactor, in which any other mode within 15 cm⁻¹ of zero counts as 15. The modes are the whole cell's, at the lower cutoff. Structures and charges are r²SCAN's. A way that was still unjoined after a few rounds of NEBs was dropped, unless those put it under every joined hop, in which case more were run. In, Ga and Zn count as bonded to O, F or N within 2.65, 2.35 and 2.5 Å, and to Cl within 0.35 more. Two anions are bonded within 2.1 Å, or 2.3 with Cl. A metal's count of O leaves out an added O₂. Its bond to O is broken or made if it passes that length by 0.15 Å on both sides.", "film's_making": "The film is modelled by 8 cubic, periodic and stoichiometric cells of 174 atoms, with no surface and no hydrogen of their own. A learned potential cooled each from a melt, at 10 K/ps from 1,900 to 700 K, at no pressure. r²SCAN relaxed the cells to zero pressure, though a cube keeps a shear stress of about 1 GPa, and aged them: it put a vacancy (neutral, and +2) or a proton at each O, or a hydride beside each metal atom, relaxed, undid that and relaxed again, and kept any form that was over 0.04 eV lower with no O–O or metal–metal bond. A wider search can still find lower ones. A sputtered or ALD film isn't made so, and its structure may differ.", "known_errors": "At 14 sites of seven such defects in two compositions, r²SCAN's search was repeated with about twice the starts and paths. Two, of F and Cl in an O's place, found lower starts and hadn't ended. Of the others' 14 lowest barriers, eight stayed within 0.05 eV, and six fell, by 3 to 23%, so a lower hop is often missed. Converged again in cells four times as large, in r²SCAN at the lower cutoff, 13 barriers moved by 0.06 eV (root mean square; 4% of their mean), and one of them by about 20%. Another, which moves 26 atoms, didn't converge there. At the same structures, 94 r²SCAN barriers, none of them O₂'s, differed in VASP by 0.05 eV (root mean square; 4% of their mean), and the oxide ion's by 9%. Against the RPA at the same structures, 131 barriers of F, Cl, N₂ and the oxide ion differed by 8% in r²SCAN, 4% in HSE06, 5% in DD-PBE0 and 14% in HISS (root mean squares, over their mean of 1.3 eV). These defects' prefactors weren't tested, and nor was the harmonic approximation.", "lab_check": "We know of no measured barrier or rate that is surely this defect's, so these values are unchecked.", "cell": {"atoms": "In12 Ga48 Zn12 O102", "side_Å": 13.08, "film's_density_g/cm³": 5.53}, "site": "cell 6, site 145, an O that was chosen at random, apart from its cell's others", "charges": [{"charge": "−1", "start": {"it_is": "a fluoride ion", "its_anions": [{"atom": "F", "its_metals_(and_how_many_O_each_has)": "Ga at 2.07 Å (4 O), Ga at 2.24 Å (4 O), In at 2.35 Å (4 O)", "Bader_charge_e": -0.81}]}, "search": "21 relaxations at neighbouring places, 19 NEBs and 23 saddles, some of which may be the same", "hops": [{"hop": "F moves to another place", "its_move_Å": 4.3, "its_metals": {"kept": "none", "lost": "InGa2", "gained": "InZn"}, "saddles_on_the_way": 2, "film's_change": {"furthest_move": "F by 4.30 Å", "move_over_0.5_Å": "1 F, 3 O and 1 Zn", "bonds_broken": "1 In–O and 1 Zn–O", "bonds_made": "1 Ga–O"}, "saddle": {"its_unstable_mode_moves_most": "F", "its_anions": [{"atom": "F", "its_metals_(and_how_many_O_each_has)": "In at 2.16 Å (4 O), Zn at 2.35 Å (4 O)", "Bader_charge_e": -0.81}], "atoms_within_3.5_Å_of_the_moving_F_xyz": "F 0.00 0.00 0.00; In -1.75 0.27 -1.24; Zn 2.21 0.44 0.68; O -1.90 1.60 0.34; O 2.02 -1.46 0.56; In -1.53 0.65 2.17; O 0.81 -1.19 -2.48; Ga 2.15 -1.50 -1.28; O 1.84 2.28 0.43; O -2.49 -1.60 -0.92; O -1.90 -1.38 2.04; O -0.76 1.05 -2.93; O 0.09 1.97 2.65; O 3.21 0.04 -1.20", "imaginary_wavenumber_cm⁻¹": 70}, "end": {"it_is": "a fluoride ion", "its_anions": [{"atom": "F", "its_metals_(and_how_many_O_each_has)": "Zn at 2.02 Å (4 O), In at 2.13 Å (5 O)", "Bader_charge_e": -0.8}]}, "end_over_the_start_eV": {"r²SCAN": 0.44, "HSE06": 0.35, "DD-PBE0": 0.32, "HISS": 0.26, "HSE06, relaxed": 0.34}, "barrier_eV": {"r²SCAN": 0.98, "HSE06": 0.88, "DD-PBE0": 0.85, "HISS": 0.78, "HSE06, relaxed": 0.87}, "barrier's_range_across_methods": {"eV": 0.2, "percent_of_their_mean": 23}, "zero-point_change_eV": 0.04, "other_saddles_that_slow_it": [{"over_r²SCAN's_highest_eV": {"r²SCAN": -0.03, "HSE06": -0.01, "DD-PBE0": 0.0, "HISS": 0.01}, "imaginary_wavenumber_cm⁻¹": 92, "zero-point_change_eV": 0.03, "prefactor_THz": {"100 °C": 4.7, "250 °C": 6.0, "400 °C": 6.6}}], "rates": {"100 °C": {"prefactor_THz": 5.5, "log10_of_the_rate_per_second": {"r²SCAN": -0.6, "HSE06": 0.6, "DD-PBE0": 0.9, "HISS": 1.8, "HSE06, relaxed": 0.8}, "range_in_decades": 2.4}, "250 °C": {"prefactor_THz": 7.2, "log10_of_the_rate_per_second": {"r²SCAN": 3.3, "HSE06": 4.1, "DD-PBE0": 4.3, "HISS": 4.9, "HSE06, relaxed": 4.2}, "range_in_decades": 1.7}, "400 °C": {"prefactor_THz": 8.1, "log10_of_the_rate_per_second": {"r²SCAN": 5.4, "HSE06": 6.0, "DD-PBE0": 6.2, "HISS": 6.7, "HSE06, relaxed": 6.1}, "range_in_decades": 1.3}}, "notes": ["Its rates count the other saddle given too, while the barrier and the prefactor beside them are those of r²SCAN's highest alone. A height over it is from single points at both saddles, as the search left them, with spin tested only at a narrow gap. Relaxed HSE06 takes HSE06's."]}, {"hop": "F moves to another place", "its_move_Å": 3.71, "its_metals": {"kept": "In", "lost": "Ga2", "gained": "InZn"}, "saddles_on_the_way": 1, "film's_change": {"furthest_move": "F by 3.71 Å", "move_over_0.5_Å": "1 F and 3 O", "bonds_broken": "1 In–O, 1 Ga–O and 1 Zn–O", "bonds_made": "1 Ga–O and 1 Zn–O"}, "saddle": {"its_unstable_mode_moves_most": "F", "its_anions": [{"atom": "F", "its_metals_(and_how_many_O_each_has)": "In at 2.04 Å (4 O), Ga at 2.15 Å (5 O), Ga at 2.27 Å (4 O)", "Bader_charge_e": -0.79}], "atoms_within_3.5_Å_of_the_moving_F_xyz": "F 0.00 0.00 0.00; In -0.57 1.34 1.43; Ga 1.41 1.00 -1.29; Ga 1.40 -1.71 -0.52; O 0.87 -0.66 -2.01; O 0.83 2.24 0.01; O -1.24 -0.51 2.10; O -2.15 -1.23 -0.69; O 2.58 -0.41 0.01; O 0.39 -2.49 0.77; Ga -1.56 -2.00 0.97; O -2.54 1.77 0.90; O 0.46 1.97 -2.85", "imaginary_wavenumber_cm⁻¹": 67}, "end": {"it_is": "a fluoride ion", "its_anions": [{"atom": "F", "its_metals_(and_how_many_O_each_has)": "Zn at 1.99 Å (4 O), In at 2.23 Å (4 O), In at 2.46 Å (6 O)", "Bader_charge_e": -0.79}]}, "end_over_the_start_eV": {"r²SCAN": 0.08, "HSE06": -0.02, "DD-PBE0": -0.08, "HISS": -0.2, "HSE06, relaxed": -0.03}, "barrier_eV": {"r²SCAN": 1.25, "HSE06": 1.23, "DD-PBE0": 1.21, "HISS": 1.21, "HSE06, relaxed": 1.22}, "barrier's_range_across_methods": {"eV": 0.04, "percent_of_their_mean": 3}, "zero-point_change_eV": 0.02, "rates": {"100 °C": {"prefactor_THz": 3.5, "log10_of_the_rate_per_second": {"r²SCAN": -4.3, "HSE06": -4.0, "DD-PBE0": -3.8, "HISS": -3.9, "HSE06, relaxed": -3.9}, "range_in_decades": 0.5}, "250 °C": {"prefactor_THz": 4.3, "log10_of_the_rate_per_second": {"r²SCAN": 0.6, "HSE06": 0.8, "DD-PBE0": 1.0, "HISS": 0.9, "HSE06, relaxed": 0.9}, "range_in_decades": 0.4}, "400 °C": {"prefactor_THz": 4.6, "log10_of_the_rate_per_second": {"r²SCAN": 3.3, "HSE06": 3.5, "DD-PBE0": 3.6, "HISS": 3.6, "HSE06, relaxed": 3.5}, "range_in_decades": 0.3}}}], "barriers_of_the_other_hops_that_were_found,_in_r²SCAN_at_the_lower_cutoff_eV": [1.29, 1.68, 1.77]}], "note_on_the_runs": "A run of rough relaxations has up to four, with the time of all and the steps of the longest.", "run_times": ["rough r²SCAN relaxations of a search, in our DFT code, 6 runs (175 atoms): 639 to 1,939 s each on 4 vCPUs (AMD EPYC, Intel Xeon).", "rough r²SCAN bands, with their saddles and descents, in our DFT code, 19 runs (175 atoms): 411 to 6,228 s each on 4 vCPUs (AMD EPYC, AMD EPYC 9755, Intel Xeon).", "r²SCAN saddle search and single point, in our DFT code, 2 runs (175 atoms): 302 to 305 s each on 8 vCPUs (AMD EPYC 9755).", "single points in HSE06, DD-PBE0, HISS, with the search for lower states, in our DFT code, 4 runs (175 atoms): 40 to 50 s each on one H100.", "HSE06 saddle search and single point, in our DFT code, 2 runs (175 atoms): 34 to 35 s each on one H100.", "r²SCAN relaxation and single point, in our DFT code, 2 runs (175 atoms): 267 to 357 s each on 8 vCPUs (AMD EPYC 9755).", "HSE06 relaxation and single point, in our DFT code, 2 runs (175 atoms): 23 to 24 s each on one H100.", "the whole cell's rough r²SCAN force constants, by finite differences, in our DFT code, 4 runs (175 atoms): 230 to 278 s each on one H100.", "single points in r²SCAN, HSE06, DD-PBE0, HISS, with the search for lower states, in our DFT code, 2 runs (175 atoms): 43 to 56 s each on one H100."]}